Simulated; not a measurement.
{"formula": "LiBa2AlO4", "space_group": "P2_1/m", "property": "orbital make-up of the electronic states", "method": {"name": "r²SCAN, with Löwdin's projections of the states", "program": "our DFT code", "known_error": "In our tests on 61 crystals, our DFT code and VASP agreed within 0.05 eV on a centre and 1 point on a share nine times in ten, but another choice of orbitals often changes a share by 10 to 60% of itself, and typically moves a centre by 0.1 eV, or by 0.3 for an early metal's d and 0.7 for a metal's p."}, "notes": ["Our DFT code projects the states on free atoms' orbitals, made orthogonal by Löwdin's method, and our own script averages over energy, so counts and shares are approximate.", "A shell's centre is the mean energy of the middle 80% of its filled states, over all its element's atoms, and its marks are the means around their 10% and 90% points. Its count includes its share of the bonds, so a formally empty shell has one too.", "What a shell has below the lowest energy that is counted, as in the 2s bands of N, O and F, is left out, so its count can be short.", "Energies are from the valence-band top, and states are counted down to −12 eV, or −17 for Ba 5p. A shell may have gaps between its marks, so its centre is a mean and needn't be a level. Weight in a distant band can pull a mark far out, and the centre too.", "The shares of the highest filled and the lowest empty state are means over any states that are degenerate with them. Those within 0.3 eV can differ, since a flatter band nearby can outweigh that state.", "The rest of the states lies in shells that aren't named, such as most elements' outer s, or in no orbital, as between the atoms. Most metals' empty p shells aren't projected on, so their neighbours' counts and shares take in part of that weight.", "The empty d shell of Ba is projected on for the shares, and not for the counts.", "The d shell of Ba is wide enough to take in part of the neighbours' states, so its weight in the filled states can be too high.", "These states are calculated without spin–orbit coupling, which would split Ba 5p.", "The remaining notes are on the crystal's structure and ground state.", "The gap in r²SCAN is typically 20 to 30% too narrow, by our tests."], "values": {"filled_shells": {"Ba 5p": {"electrons_per_atom": 5.9, "centre_eV": -10.69, "lower_mark_eV": -11.2, "upper_mark_eV": -9.7}, "Al 3p": {"electrons_per_atom": 0.7, "centre_eV": -2.38, "lower_mark_eV": -6.7, "upper_mark_eV": -1.3}, "O 2p": {"electrons_per_atom": 5.4, "centre_eV": -1.41, "lower_mark_eV": -3.1, "upper_mark_eV": -0.4}}, "shares_within_0.3_eV_of_the_valence_band_top_percent": {"O 2p": 93, "Ba 5d": 4, "Al 3p": 1, "the rest": 3}, "shares_within_0.3_eV_of_the_conduction_band_bottom_percent": {"Ba 5d": 87, "O 2p": 5, "Al 3p": 2, "the rest": 6}, "shares_of_the_highest_filled_state_percent": {"O 2p": 96, "Ba 5d": 1, "Al 3p": 1, "the rest": 2}, "shares_of_the_lowest_empty_state_percent": {"Ba 5d": 88, "O 2p": 5, "Al 3p": 2, "the rest": 5}}, "structure": {"cell": {"a": 6.193, "b": 5.782, "c": 7.284, "beta": 110.59}, "sites": [["Li", "2e", 0.152, 0.25, 0.3677], ["Ba", "2e", 0.6896, 0.25, 0.4133], ["Ba", "2e", 0.7691, 0.25, 0.9444], ["Al", "2e", 0.2066, 0.25, 0.7887], ["O", "2e", 0.3753, 0.25, 0.0416], ["O", "2e", 0.3752, 0.25, 0.6299], ["O", "4f", 0.0201, 0.0085, 0.732]], "relaxed_in": "r²SCAN", "starting_structure": "a guess, made by putting other elements into another crystal's structure, and relaxing or resizing it with learned potentials"}, "ground_state": {"method": "r²SCAN", "program": "our DFT code", "energy_above_hull_meV_per_atom": 0, "magnetic_order": "none"}, "notes_on_the_results": {"notes": ["The highest energy at which Ba 5p holds most of the states is −10.11 eV, and the next band begins 6.05 eV above that."]}, "run_times": {"this_property": ["Our DFT code, r²SCAN single point with density of states, 2 runs (16 atoms, 100 k-points, 800-point k-mesh for the density of states): 32 to 42 s each on 16 vCPUs.", "Of these, the runs added for the analysis of the shells (methods run: r²SCAN) used 8.5 vCPU-minutes.", "Of these, the runs added for the analysis of the band edges (methods run: r²SCAN) used 11 vCPU-minutes.", "A calculation may also rest on runs that weren't added for it."]}}